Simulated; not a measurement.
{"material": "Fm-3m YSe(100) on R-3m Sr₃V₂O₈(0001)", "family": "metals on semiconductors and insulators", "design": {"substrate": "Sr3V2O8", "film": "YSe", "fit": 1}, "method": "One abrupt interface between two stoichiometric slabs in vacuum, at 0 K, with the film strained to the substrate. Indices are on the axes of each space group's standard setting. Each crystal was relaxed beforehand in r²SCAN+rVV10 in VASP. The learned potential PET-MAD ranked its faces and endings, and with D3 chose the arrangement, and but for magnetic metals and some other magnets set the film's thinning and inner displacements and each slab's far face, which DFT holds as they are. r²SCAN+rVV10 in our DFT code (PAW, 480 eV, dipole correction) relaxed up to 6 Å on each side of the interface, and the same atoms of each slab alone, for up to three pairs of endings. The values are those of the pair with the highest work of separation less the cost of its two cuts, which is the potential's less what the bare slabs gain in DFT. Band edges are those of the unstrained bulk crystals in HSE06, plus any spin–orbit shift from r²SCAN in VASP, lined up by the atoms' potentials in each slab's middle, and followed to the interface along any field there.", "check_against_measurements": {"summary": "The barriers were compared with published measurements on 249 pairs, whatever face was measured and with a pair's two barriers related by its measured gap, and were 0.45 eV off for electrons and 0.53 for holes (root mean square), with the largest misses on wide gaps. Their differences between two substrates under one metal beat predicting none, though for electrons only narrowly without the gaps of over 5 eV, but those between two metals on one substrate didn't: they were 0.44 eV off against 0.38, though 70% of those measured at 0.2 eV or more had the right sign. The works were compared with those of 62 pairs, mostly from liquid drops on ceramics or glass and then raised by 28% (the median by which the solid metals' calculated surface energies exceed their liquids' measured surface tensions), and were 0.76 J/m² too high on average, most of all on nitrides, SiC and diamond, and their differences were worse than predicting none (1.04 against 0.54 J/m²). The dipole is unchecked. Where two metals' barriers were calculated to differ by 0.65 eV or more, the measured difference was typically a third of that, so a ranking of metals is the calculation's, and may not hold in real contacts. The 25 electron barriers that were calculated at 0.6 eV or less, with 1.5 eV or more for holes, were 0.5 eV too low on average. About a fifth of the library was added after this comparison: most of its magnets, ordered alloys and semimetals, every crystal of over 24 atoms, and those with Pr, Nd or a noble gas. Eleven electron barriers with those metals, seven of them Cr's, were then 0.77 eV off, or 0.43 without Cr on BN, which was 2.2 eV too low. Three more were stopped unfinished.", "properties": {"electron barrier": {"bar": "missed, with an error in a change of substrate of 0.63 eV, against a bar of 0.40 and 1.31 for predicting no change", "least_change_taken_as_resolved": "0.65 eV"}, "hole barrier": {"bar": "missed, with an error in a change of substrate of 0.80 eV, against a bar of 0.40 and 1.71 for predicting no change", "least_change_taken_as_resolved": "0.8 eV"}}, "failed": {"a barrier's change between two metals on one substrate": "an error of 0.44 eV, against a bar of 0.40 and 0.38 for predicting no change", "work of separation": "an error in a change of 1.04 J/m², against a bar of 0.45 and 0.54 for predicting no change"}}, "known_limit": "Against measurements of liquid metals on crystals with a gap, this method's works of separation did worse than predicting no change. They are those of ideal, clean faces, and can be many times the measured ones, above all on diamond, SiC and nitrides. Our DFT code often warns that a k-mesh, which is shifted off Γ, lacks the crystal's symmetry. For 107 bulk crystals with that warning, the HSE06 gaps were within 0.1 eV of VASP's. Its effect on the slabs is untested.", "warnings": ["Nothing tests how far the two crystals would react in time, or whether this interface could be grown. Other faces, endings or oxygen contents can give very different values."], "caution": "Some of these results are doubtful; see the notes after them.", "substrate": {"formula": "Sr3V2O8", "space_group": "R-3m", "lattice_lengths_A": [5.579, 5.579, 20.135], "face": "(0001)", "cells_in_the_ending": 1, "outer_planes_before_relaxing": "Sr, O₃ at 0.6 Å, V at 1.2 Å, SrO at 2.5 Å", "on_the_relaxed_bare_face": "each element's outermost atom lies at a depth of 0.0 Å for Sr, 0.2 Å for O and 1.0 Å for V", "hse06_gap_eV": 5.23, "r2scan_rvv10_gap_without_spin_orbit_coupling_eV": 4.06, "spin_orbit_coupling_included": true, "bare_ionisation_energy_eV": 5.37, "bare_electron_affinity_eV": 0.14}, "film": {"formula": "YSe", "space_group": "Fm-3m", "lattice_lengths_A": [5.742, 5.742, 5.742], "face": "(100)", "cells_in_the_ending": 1, "outer_planes_before_relaxing": "YSe, YSe at 2.9 Å", "on_the_relaxed_bare_face": "each element's outermost atom lies at a depth of 0.0 Å for Se and 0.5 Å for Y", "note": "The lattice lengths are the unstrained crystal's, and the bare levels the strained film's.", "bare_work_function_eV": 2.77}, "fit": "5 cells of YSe(100) on 3 of Sr₃V₂O₈(0001), with [001] along [1-210], in 80.9 Å² and 167 atoms; the film is strained by +1.0% and −2.8% in the plane and +0.4% along its normal", "values": {"electron_barrier_eV": 0.47, "hole_barrier_eV": 4.76, "work_of_separation_J_per_m2": 0.69, "shortest_distance_across_A": 2.17, "interface_dipole_eV": 2.16}, "standard_errors": {"electron_barrier_eV": 0.2, "hole_barrier_eV": 0.2, "interface_dipole_eV": 0.2}, "definitions": {"electron_barrier_eV": "The substrate's conduction edge less the Fermi level.", "hole_barrier_eV": "The Fermi level less the substrate's valence edge.", "work_of_separation_J_per_m2": "The energy to part the interface into two relaxed slabs, with the film still strained.", "shortest_distance_across_A": "The shortest distance between an atom of the substrate and one of the film.", "interface_dipole_eV": "How far joining raises the film's levels against the substrate's, from where a common vacuum level puts them.", "standard_errors": "Rough allowances for tied endings, a field in a slab, charge in r²SCAN's bands or a semimetal's gap on the k-mesh. They aren't statistical, and leave out the method's own error."}, "search": ["the learned potential PET-MAD, with D3's dispersion, relaxed 32 placings, and has a work of separation of 0.96 J/m² for this one", "Sr₃V₂O₈ ends, before relaxing and in one cell of its face, in Sr, O₃ at 0.6 Å, V at 1.2 Å, SrO at 2.5 Å", "YSe ends, before relaxing and in one cell of its face, in YSe, YSe at 2.9 Å"], "other_endings": [], "bonding": "shortest distance across 2.17 Å (Y–O, the film's atom first); contacts within 1.17 times their covalent radii and 0.7 Å of both atoms' shortest: Y–O 4.9 per nm² at 2.17–2.30 Å, Se–Sr 3.7 per nm² at 3.15–3.36 Å", "structure": {"cell_A": [[5.579, 0.0, 0.0], [-2.789, 14.494, 0.0], [0.0, 0.0, 48.0]], "symbols": "Sr O O O V O Sr O V O O O Sr Sr O O O V O Sr O V O O O Sr Sr O O O V O Sr O V O O O Sr Sr O O O V O Sr O V O O O Sr Sr O O O V O Sr O V O O O Sr Sr O O O V O Sr O V O O O Sr Sr O O O V O Sr O V O O O Sr Sr O O O V O Sr O V O O O Sr Sr O O O V O Sr O V O O O Sr Y Se Y Se Y Se Y Se Y Se Y Se Y Se Y Se Y Se Y Se Y Se Y Se Y Se Y Se Y Se Y Se Y Se Y Se Y Se Y Se Y Se Y Se Y Se Y Se Y Se", "substrate_atoms": 117, "positions_from_the_learned_potential_A": [[5.48, 0.01, 7.3], [4.23, 2.18, 7.73], [1.51, 2.73, 7.93], [-0.37, 4.95, 7.54], [2.74, 1.61, 8.31], [2.98, 4.67, 9.58], [-0.16, 3.41, 9.71], [2.88, 1.29, 9.98], [2.78, 4.83, 11.26], [1.4, 3.99, 11.79], [4.16, 4.08, 11.92], [-0.07, 1.63, 11.75], [2.79, 1.61, 12.39], [0.0, 3.22, 13.81], [1.4, 0.81, 14.41], [4.18, 0.81, 14.41], [2.79, 3.22, 14.41], [2.79, 4.83, 15.0], [-0.0, 3.22, 16.22], [2.79, 1.61, 16.46], [2.79, 4.83, 16.7], [-0.0, 3.22, 17.92], [4.18, 2.42, 18.51], [1.4, 2.42, 18.51], [2.79, 0.0, 18.51], [2.79, 4.83, 19.11], [2.79, 1.61, 20.53], [1.51, 3.66, 21.38], [4.32, 4.17, 21.08], [5.21, 1.54, 21.33], [-0.08, 3.17, 21.8], [2.33, 2.63, 24.53], [2.58, 14.42, 23.3], [-0.4, 3.27, 23.46], [3.05, 1.91, 25.88], [1.76, 1.04, 26.71], [4.27, 0.85, 25.39], [3.71, 3.18, 26.87], [0.31, 3.52, 25.76], [2.69, 4.84, 7.3], [1.45, 7.01, 7.73], [-1.28, 7.56, 7.93], [2.42, 9.78, 7.54], [-0.05, 6.44, 8.31], [0.19, 9.51, 9.58], [2.62, 8.25, 9.71], [0.1, 6.12, 9.98], [-0.01, 9.66, 11.26], [-1.39, 8.82, 11.79], [1.37, 8.91, 11.92], [2.72, 6.47, 11.75], [-0.0, 6.44, 12.39], [2.79, 8.05, 13.81], [4.18, 5.64, 14.41], [1.39, 5.64, 14.41], [-0.0, 8.05, 14.41], [0.0, 9.66, 15.0], [2.79, 8.05, 16.22], [0.0, 6.44, 16.46], [0.0, 9.66, 16.7], [2.79, 8.05, 17.92], [1.39, 7.25, 18.51], [-1.39, 7.25, 18.51], [0.0, 4.83, 18.51], [-0.0, 9.66, 19.11], [0.0, 6.44, 20.53], [-1.38, 8.79, 21.09], [1.47, 9.12, 21.25], [2.61, 6.5, 21.29], [2.79, 8.14, 21.77], [-0.0, 6.74, 22.92], [2.98, 4.74, 23.19], [2.97, 8.34, 23.47], [0.1, 6.48, 24.6], [4.32, 5.63, 25.16], [1.51, 5.61, 25.06], [0.16, 8.0, 25.36], [2.87, 7.69, 25.78], [-0.1, 9.67, 7.3], [-1.34, 11.84, 7.73], [1.51, 12.39, 7.93], [2.42, 0.12, 7.54], [2.74, 11.27, 8.31], [-2.6, 14.34, 9.58], [-0.16, 13.08, 9.71], [2.88, 10.95, 9.98], [5.57, 0.0, 11.26], [1.4, 13.65, 11.79], [-1.42, 13.74, 11.92], [-0.07, 11.3, 11.75], [2.79, 11.27, 12.39], [0.0, 12.88, 13.81], [1.4, 10.47, 14.41], [-1.4, 10.47, 14.41], [2.79, 12.88, 14.41], [2.79, 14.49, 15.0], [0.0, 12.88, 16.22], [2.79, 11.27, 16.46], [2.79, 14.49, 16.7], [0.0, 12.88, 17.92], [-1.4, 12.08, 18.51], [1.4, 12.08, 18.51], [2.79, 9.66, 18.51], [2.79, 14.49, 19.11], [2.79, 11.27, 20.53], [1.49, 13.33, 21.24], [-1.29, 13.98, 21.19], [-0.52, 11.39, 21.75], [-0.06, 13.03, 21.91], [-2.32, 12.35, 24.78], [-0.1, 9.41, 23.24], [0.09, 13.64, 23.5], [2.35, 11.32, 25.82], [1.03, 10.82, 24.93], [3.3, 10.05, 26.6], [1.65, 12.36, 27.01], [-0.28, 13.17, 25.83], [1.17, 12.53, 40.28], [-1.62, 12.53, 40.7], [-1.62, 12.52, 37.72], [1.17, 12.52, 37.55], [1.17, 12.52, 34.76], [-1.62, 12.52, 34.76], [-1.55, 12.51, 31.9], [1.24, 12.51, 31.96], [1.34, 12.47, 29.18], [-1.43, 12.57, 28.96], [3.96, 3.83, 40.28], [1.17, 3.83, 40.7], [1.17, 3.83, 37.72], [3.96, 3.83, 37.55], [3.96, 3.83, 34.76], [1.17, 3.83, 34.76], [1.13, 3.85, 31.85], [3.92, 3.82, 31.88], [3.85, 3.82, 29.03], [1.06, 3.85, 28.9], [1.17, 0.93, 40.28], [3.96, 0.93, 40.7], [3.96, 0.93, 37.72], [1.17, 0.93, 37.55], [1.17, 0.93, 34.76], [3.96, 0.93, 34.76], [4.02, 0.93, 31.94], [1.23, 0.93, 31.86], [1.32, 0.95, 28.97], [4.11, 0.86, 29.08], [-1.62, 9.63, 40.28], [1.17, 9.63, 40.7], [1.17, 9.62, 37.72], [-1.62, 9.62, 37.55], [-1.62, 9.62, 34.76], [1.17, 9.62, 34.76], [1.14, 9.59, 31.89], [-1.65, 9.62, 31.8], [-1.73, 9.7, 28.85], [1.05, 9.56, 28.97], [1.17, 6.73, 40.28], [3.96, 6.73, 40.7], [3.96, 6.72, 37.72], [1.17, 6.73, 37.55], [1.17, 6.73, 34.76], [3.96, 6.73, 34.76], [3.89, 6.72, 31.8], [1.11, 6.72, 31.98], [1.01, 6.71, 29.28], [3.8, 6.75, 28.77]], "relaxed_positions_A": [[5.48, 0.01, 7.3], [4.23, 2.18, 7.73], [1.51, 2.73, 7.93], [-0.37, 4.95, 7.54], [2.74, 1.61, 8.31], [2.98, 4.67, 9.58], [-0.16, 3.41, 9.71], [2.88, 1.29, 9.98], [2.78, 4.83, 11.26], [1.4, 3.99, 11.79], [4.16, 4.08, 11.92], [-0.07, 1.63, 11.75], [2.79, 1.61, 12.39], [0.0, 3.22, 13.81], [1.4, 0.81, 14.41], [4.18, 0.81, 14.41], [2.79, 3.22, 14.41], [2.79, 4.83, 15.0], [0.0, 3.22, 16.22], [2.79, 1.61, 16.46], [2.79, 4.83, 16.7], [0.0, 3.22, 17.92], [4.18, 2.42, 18.51], [1.4, 2.42, 18.51], [2.79, 0.0, 18.51], [2.79, 4.83, 19.11], [2.79, 1.61, 20.53], [1.54, 3.69, 21.27], [4.33, 4.21, 21.01], [5.2, 1.56, 21.25], [-0.06, 3.2, 21.72], [2.34, 2.63, 24.36], [2.6, 14.42, 23.24], [-0.38, 3.33, 23.37], [3.07, 1.93, 25.74], [1.76, 1.1, 26.6], [4.32, 0.87, 25.28], [3.7, 3.21, 26.74], [0.34, 3.46, 25.68], [2.69, 4.84, 7.3], [1.45, 7.01, 7.73], [-1.28, 7.56, 7.93], [2.42, 9.78, 7.54], [-0.05, 6.44, 8.31], [0.19, 9.51, 9.58], [2.62, 8.25, 9.71], [0.1, 6.12, 9.98], [-0.01, 9.66, 11.26], [-1.39, 8.82, 11.79], [1.37, 8.91, 11.92], [2.72, 6.47, 11.75], [0.0, 6.44, 12.39], [2.79, 8.05, 13.81], [4.18, 5.64, 14.41], [1.39, 5.64, 14.41], [0.0, 8.05, 14.41], [0.0, 9.66, 15.0], [2.79, 8.05, 16.22], [0.0, 6.44, 16.46], [0.0, 9.66, 16.7], [2.79, 8.05, 17.92], [1.39, 7.25, 18.51], [-1.39, 7.25, 18.51], [0.0, 4.83, 18.51], [0.0, 9.66, 19.11], [0.0, 6.44, 20.53], [-1.37, 8.75, 21.01], [1.46, 9.13, 21.17], [2.57, 6.48, 21.21], [2.77, 8.12, 21.71], [-0.03, 6.75, 22.89], [2.99, 4.75, 23.14], [2.95, 8.34, 23.4], [0.09, 6.48, 24.57], [4.32, 5.62, 25.12], [1.51, 5.61, 25.0], [0.12, 8.0, 25.32], [2.88, 7.7, 25.73], [-0.1, 9.67, 7.3], [-1.34, 11.84, 7.73], [1.51, 12.39, 7.93], [2.42, 0.12, 7.54], [2.74, 11.27, 8.31], [-2.6, 14.34, 9.58], [-0.16, 13.08, 9.71], [2.88, 10.95, 9.98], [5.57, 0.0, 11.26], [1.4, 13.65, 11.79], [-1.42, 13.74, 11.92], [-0.07, 11.3, 11.75], [2.79, 11.27, 12.39], [0.0, 12.88, 13.81], [1.4, 10.47, 14.41], [-1.4, 10.47, 14.41], [2.79, 12.88, 14.41], [2.79, 14.49, 15.0], [0.0, 12.88, 16.22], [2.79, 11.27, 16.46], [2.79, 14.49, 16.7], [0.0, 12.88, 17.92], [-1.4, 12.08, 18.51], [1.4, 12.08, 18.51], [2.79, 9.66, 18.51], [2.79, 14.49, 19.11], [2.79, 11.27, 20.53], [1.53, 13.31, 21.16], [-1.28, 13.99, 21.09], [-0.52, 11.37, 21.63], [-0.05, 13.03, 21.82], [-2.27, 12.4, 24.69], [-0.12, 9.41, 23.18], [0.1, 13.7, 23.39], [2.38, 11.33, 25.68], [1.08, 10.85, 24.72], [3.33, 10.06, 26.48], [1.62, 12.31, 26.88], [-0.25, 13.23, 25.72], [1.17, 12.52, 40.17], [-1.62, 12.52, 40.59], [-1.61, 12.52, 37.61], [1.18, 12.52, 37.44], [1.18, 12.52, 34.65], [-1.61, 12.52, 34.65], [-1.56, 12.51, 31.73], [1.22, 12.51, 31.85], [1.34, 12.45, 29.03], [-1.43, 12.58, 28.8], [3.96, 3.83, 40.17], [1.17, 3.83, 40.59], [1.18, 3.82, 37.61], [3.96, 3.82, 37.44], [3.97, 3.82, 34.65], [1.18, 3.82, 34.65], [1.14, 3.86, 31.66], [3.93, 3.79, 31.78], [3.84, 3.8, 28.89], [1.05, 3.85, 28.72], [1.17, 0.93, 40.17], [3.96, 0.93, 40.59], [3.97, 0.92, 37.61], [1.18, 0.92, 37.44], [1.18, 0.93, 34.65], [3.97, 0.93, 34.65], [4.0, 0.9, 31.77], [1.21, 0.94, 31.76], [1.31, 0.97, 28.81], [4.1, 0.86, 28.9], [-1.62, 9.62, 40.17], [1.17, 9.62, 40.59], [1.18, 9.62, 37.61], [-1.61, 9.62, 37.44], [-1.61, 9.62, 34.65], [1.18, 9.62, 34.65], [1.17, 9.61, 31.71], [-1.62, 9.61, 31.71], [-1.7, 9.73, 28.7], [1.08, 9.54, 28.79], [1.17, 6.73, 40.17], [3.96, 6.73, 40.59], [3.97, 6.72, 37.61], [1.18, 6.72, 37.44], [1.18, 6.72, 34.65], [3.97, 6.72, 34.65], [3.91, 6.7, 31.63], [1.13, 6.74, 31.86], [1.02, 6.69, 29.14], [3.81, 6.76, 28.65]], "largest_force_eV_per_A": 0.055}, "notes_on_the_results": {"warnings": ["The Fermi level has reached r²SCAN's own conduction band, whose carriers hold it back, so the barriers are less sure. The edges are read just behind the relaxed atoms.", "The joined cell has rearranged, moving an atom of O in Sr₃V₂O₈ by 2.1 Å, and another search could end elsewhere."]}, "run_times": ["structure search with the learned potential PET-MAD and D3 (167 atoms): 355 s on 16 vCPUs (Intel Xeon).", "r²SCAN+rVV10 potentials and edges of a bulk crystal in our DFT code (13 atoms): 11 s on 16 vCPUs (AMD EPYC).", "HSE06 band edges of a bulk crystal in our DFT code (13 atoms): 22 s on 16 vCPUs (AMD EPYC).", "r²SCAN+rVV10 relaxation of a slab in our DFT code, 2 runs (167 atoms): 6,232 to 7,473 s each on 16 vCPUs (AMD EPYC, Intel Xeon).", "r²SCAN+rVV10 single point of a slab in our DFT code (167 atoms): 6,631 s on 16 vCPUs (AMD EPYC).", "r²SCAN+rVV10 relaxation of a slab in our DFT code, 2 runs (50 to 117 atoms): 84 to 261 s each on 16 vCPUs (AMD EPYC, Intel Xeon).", "r²SCAN+rVV10 single point of a slab in our DFT code, 2 runs (50 to 117 atoms): 24 to 102 s each on 16 vCPUs (AMD EPYC, Intel Xeon)."]}